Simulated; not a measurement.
{"formula": "CrV3S6", "space_group": "P6_322", "property": "magnetocrystalline anisotropy and orbital moments", "method": {"name": "r²SCAN with spin–orbit coupling, in the projected form, by second variation, summed by tetrahedra, without the spins' canting", "program": "dft", "known_error": "On 20 ferromagnetic metals in our tests, given their measured structures and orders, it had the measured easy direction for 16 and the anisotropy constant within a factor of two for 10, but another order can reverse its sign. r²SCAN has no unique form for spins that can tilt. On 60 random magnets with small cells, in the DFT code but with smearing, older PAW data and coarser k-meshes, the spin–orbit part in its multicollinear form, which we trust less, differed from the projected form's by a median of 21%, and had the other sign for 6."}, "notes": ["The anisotropy is for 0 K, and includes the dipolar energy. We haven't tested the orbital moments against measurements.", "The remaining notes are on the crystal's structure and ground state.", "r²SCAN can give a metal moments that are too large, or that the real one lacks, and can choose the wrong order."], "caution": "The crystal's structure or ground state is in some doubt; see the notes after the results.", "values": {"anisotropy_constant_MJ_per_m3": -0.076, "anisotropy_energy_meV_per_magnetic_atom": -0.019, "easy_plane_at_right_angles_to": "c", "direction_is_clear_of_the_k_point_error": true, "field_that_turns_it_out_of_the_plane_T": 0.9, "spin_magnetisation_T": 0.21, "orbital_moments_μB": {"spins along c": {"Cr": -0.015, "V1": -0.014, "V2": -0.01}, "spins along a": {"Cr": -0.012, "V1": -0.014, "V2": -0.007}}}, "structure": {"cell": {"a": 5.613, "c": 11.938}, "sites": [["Cr", "2c", "1/3", "2/3", 0.25], ["V", "2a", 0, 0, 0], ["V", "4f", "1/3", "2/3", 0.5024], ["S", "12i", 0.004, 0.3372, 0.1228]], "relaxed_in": "r²SCAN", "starting_structure": "a guess, made by putting other elements into another crystal's structure, and relaxing or resizing it with learned potentials"}, "ground_state": {"method": "r²SCAN", "program": "dft", "energy_above_hull_meV_per_atom": 58, "magnetic_order": "ferrimagnetic"}, "notes_on_the_results": {"notes": ["In the calculated order, spins are opposed in all of the Cr–V2 pairs at 3.01 Å and in all of the V1–V2 pairs at 3.24 Å. An element's sites are numbered as they come in the structure. The real crystal's pattern can be another.", "Spin–orbit coupling is added to the collinear state by second variation. In r²SCAN the spin moments within atomic spheres are Cr 2.76, V1 1.31, V2 −0.74 μB. The magnetic atoms are taken to be those of Cr, V1 and V2.", "The spins lie in the plane at right angles to c. Along c they cost 0.0192 meV per magnetic atom more, so K = −0.076 MJ/m³, to within about 0.015 from the k-points and how they are summed.", "In meV per magnetic atom, the energy along a less that along c is made of −0.0221 from spin–orbit coupling in second variation with smearing, +0.0075 from removing the smearing and −0.0045 from the dipolar fields between the atoms (without a sample's shape). Half the change in each element's spin–orbit energy is Cr −0.0086, V −0.0115, S −0.0021. That splits what two elements cause together equally between them, and would add up to the first part if second order were exact.", "Orbital moments are means over a site's atoms, projected on orthogonalised (Löwdin) atomic orbitals, in second variation, and positive where parallel to the atom's spin.", "As a magnet it has no easy axis, and so no magnetic hardness.", "The dipolar part is summed over the spin density of the run without spin–orbit coupling. It leaves out each atom's field on itself, taking an atom to be all the points that lie nearest to it. With touching spheres as the atoms, it would be −0.0059 meV per magnetic atom, in place of −0.0045.", "In its projected form, r²SCAN sees the spin density only along the direction that is being tested, so a tilt of the spins away from that direction has no exchange field. Symmetry lets the spins cant when they lie along some of these directions. The projected form leaves out the energy of that canting, which can exceed the whole anisotropy, and reverse its sign.", "The finest k-mesh has 1,568 points. The directions' energies are summed on it by tetrahedra, which have no smearing but converge more slowly with the k-mesh. The density, the spin and orbital moments and the elements' shares have a Gaussian smearing of 0.1 eV. The PAW data and the cutoff, of 528 eV, are the defaults of the DFT code.", "The remaining notes are on the crystal's structure and ground state.", "The ground state's bands, in r²SCAN, touch or overlap only slightly, and that functional can close a real gap."]}, "run_times": {"this_property": ["r²SCAN single point (20 atoms, 196 k-points, spin-polarised): 69 s on 8 vCPUs (Intel Xeon).", "NumPy and SciPy, dipolar sum over the spin density: 18 s on 8 vCPUs (Intel Xeon).", "r²SCAN single point with force-theorem magnetic anisotropy, continued from the converged state (20 atoms, 196 k-points, 1,568-point k-mesh for the non-self-consistent bands, spin-polarised): 9.8 min on 8 vCPUs (Intel Xeon).", "Together these used 90 vCPU-minutes."]}}